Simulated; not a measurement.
{"series": "Selective deposition: Hf(OiPr)₄ [tetraisopropoxohafnium] on a layer of each inhibitor on amorphous Si₃N₄ with 4.3 NH₂ and 4.3 NH per nm²", "what_changes": "the inhibitor", "about": "These values are gathered from the members' own records, and the series may have further members that aren't given here. A pair of members is compared in the methods that have both. The methods disagree on it if two put it in opposite orders, each by more than any stated margin, and it's otherwise too close to tell if one is within that margin. Signs are counted likewise. A percentage is null where the mean size is within the margin. Agreement between methods doesn't show that they're right.", "quantities": [{"quantity": "the whole precursor's adsorption energy on the full layer, in eV", "methods_and_checks": ["Plane-wave PAW DFT on slabs in the DFT code. Learned potentials proposed the structures, r²SCAN+rVV10 converged them, and any other method is a single point on those. Energies have no zero-point terms. Each member has the fastest of its searched reactions, by transition-state theory at 250 °C and 10 Pa, so the sort can change along the series. A product can fall back until its by-product leaves, or until a further step uses it up, which is assumed to take a second. An H atom that splits off an arriving molecule on a metal is assumed not to return. The layer is one packing in a small periodic cell, on an ideal slab, and a missing molecule repeats in every cell. A real layer has a range of gaps, and boundaries and dirt, and can spread aside to make room. A co-reactant can also change it, as by hydrolysing a silane's remaining ligands. So these numbers don't say whether a real film grows. No barrier in a layer has been checked against a measurement. Forty cases on layers were searched again, from another seed and with twice the effort. In r²SCAN+rVV10, 76 bound states moved by 0.06 eV on average (5% of the binding), and three were lower by 0.2 to 0.9 eV. 126 reactions' tops moved by 0.15 eV (13% of their mean distance from the gas's level): 12 were lower by 0.2 to 1.3 eV, and 14 higher by 0.2 to 1.0. So the fastest rate at 250 °C moved over a hundredfold on 17 of 75 faces. Both searches share their potentials and their rules for sites, and can miss the same path. These are calculated steps on ideal slabs, and no forecast of whether or where a film grows, even where the methods agree. A rule that we built on such steps called 22 of 50 published cases of selective deposition rightly (44%), where always saying “no selectivity” gets 25."], "members": [{"member": "AcOH [acetic acid]", "r²SCAN+rVV10": -1.13, "rev-vdW-DF2": -0.85, "optB88-vdW": -1.38, "HSE06-D3(BJ)": -0.95, "ωB97M-V": -1.29}]}, {"quantity": "the energy of the fastest reaction's top on the full layer, from the reactants, in eV", "methods_and_checks": ["Plane-wave PAW DFT on slabs in the DFT code. Learned potentials proposed the structures, r²SCAN+rVV10 converged them, and any other method is a single point on those. Energies have no zero-point terms. Each member has the fastest of its searched reactions, by transition-state theory at 250 °C and 10 Pa, so the sort can change along the series. A product can fall back until its by-product leaves, or until a further step uses it up, which is assumed to take a second. An H atom that splits off an arriving molecule on a metal is assumed not to return. The layer is one packing in a small periodic cell, on an ideal slab, and a missing molecule repeats in every cell. A real layer has a range of gaps, and boundaries and dirt, and can spread aside to make room. A co-reactant can also change it, as by hydrolysing a silane's remaining ligands. So these numbers don't say whether a real film grows. No barrier in a layer has been checked against a measurement. Forty cases on layers were searched again, from another seed and with twice the effort. In r²SCAN+rVV10, 76 bound states moved by 0.06 eV on average (5% of the binding), and three were lower by 0.2 to 0.9 eV. 126 reactions' tops moved by 0.15 eV (13% of their mean distance from the gas's level): 12 were lower by 0.2 to 1.3 eV, and 14 higher by 0.2 to 1.0. So the fastest rate at 250 °C moved over a hundredfold on 17 of 75 faces. Both searches share their potentials and their rules for sites, and can miss the same path. These are calculated steps on ideal slabs, and no forecast of whether or where a film grows, even where the methods agree. A rule that we built on such steps called 22 of 50 published cases of selective deposition rightly (44%), where always saying “no selectivity” gets 25."], "members": [{"member": "AcOH [acetic acid]", "note": "N–H* + Hf(OiPr)₄ → N–Hf(OiPr)₃* + iPrOH.", "r²SCAN+rVV10": 0.48, "rev-vdW-DF2": 0.88, "optB88-vdW": 0.28, "HSE06-D3(BJ)": 0.81, "ωB97M-V": 0.35}]}, {"quantity": "the whole precursor's adsorption energy on the layer with one molecule missing, in eV", "methods_and_checks": ["Plane-wave PAW DFT on slabs in the DFT code. Learned potentials proposed the structures, r²SCAN+rVV10 converged them, and any other method is a single point on those. Energies have no zero-point terms. Each member has the fastest of its searched reactions, by transition-state theory at 250 °C and 10 Pa, so the sort can change along the series. A product can fall back until its by-product leaves, or until a further step uses it up, which is assumed to take a second. An H atom that splits off an arriving molecule on a metal is assumed not to return. The layer is one packing in a small periodic cell, on an ideal slab, and a missing molecule repeats in every cell. A real layer has a range of gaps, and boundaries and dirt, and can spread aside to make room. A co-reactant can also change it, as by hydrolysing a silane's remaining ligands. So these numbers don't say whether a real film grows. No barrier in a layer has been checked against a measurement. Forty cases on layers were searched again, from another seed and with twice the effort. In r²SCAN+rVV10, 76 bound states moved by 0.06 eV on average (5% of the binding), and three were lower by 0.2 to 0.9 eV. 126 reactions' tops moved by 0.15 eV (13% of their mean distance from the gas's level): 12 were lower by 0.2 to 1.3 eV, and 14 higher by 0.2 to 1.0. So the fastest rate at 250 °C moved over a hundredfold on 17 of 75 faces. Both searches share their potentials and their rules for sites, and can miss the same path. These are calculated steps on ideal slabs, and no forecast of whether or where a film grows, even where the methods agree. A rule that we built on such steps called 22 of 50 published cases of selective deposition rightly (44%), where always saying “no selectivity” gets 25."], "members": [{"member": "AcOH [acetic acid]", "r²SCAN+rVV10": -1.4, "rev-vdW-DF2": -1.12, "optB88-vdW": -1.66, "HSE06-D3(BJ)": -1.29, "ωB97M-V": -1.51}]}, {"quantity": "the energy of the fastest reaction's top on the layer with one molecule missing, from the reactants, in eV", "methods_and_checks": ["Plane-wave PAW DFT on slabs in the DFT code. Learned potentials proposed the structures, r²SCAN+rVV10 converged them, and any other method is a single point on those. Energies have no zero-point terms. Each member has the fastest of its searched reactions, by transition-state theory at 250 °C and 10 Pa, so the sort can change along the series. A product can fall back until its by-product leaves, or until a further step uses it up, which is assumed to take a second. An H atom that splits off an arriving molecule on a metal is assumed not to return. The layer is one packing in a small periodic cell, on an ideal slab, and a missing molecule repeats in every cell. A real layer has a range of gaps, and boundaries and dirt, and can spread aside to make room. A co-reactant can also change it, as by hydrolysing a silane's remaining ligands. So these numbers don't say whether a real film grows. No barrier in a layer has been checked against a measurement. Forty cases on layers were searched again, from another seed and with twice the effort. In r²SCAN+rVV10, 76 bound states moved by 0.06 eV on average (5% of the binding), and three were lower by 0.2 to 0.9 eV. 126 reactions' tops moved by 0.15 eV (13% of their mean distance from the gas's level): 12 were lower by 0.2 to 1.3 eV, and 14 higher by 0.2 to 1.0. So the fastest rate at 250 °C moved over a hundredfold on 17 of 75 faces. Both searches share their potentials and their rules for sites, and can miss the same path. These are calculated steps on ideal slabs, and no forecast of whether or where a film grows, even where the methods agree. A rule that we built on such steps called 22 of 50 published cases of selective deposition rightly (44%), where always saying “no selectivity” gets 25."], "members": [{"member": "AcOH [acetic acid]", "note": "N–H* + Hf(OiPr)₄ → N–Hf(OiPr)₃* + iPrOH.", "r²SCAN+rVV10": -0.29, "rev-vdW-DF2": 0.06, "optB88-vdW": -0.52, "HSE06-D3(BJ)": -0.07, "ωB97M-V": -0.47}]}]}